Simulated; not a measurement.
{"formula": "Cm2Sn2O7", "space_group": "Fd-3m", "property": "effective masses", "method": {"name": "r²SCAN without spin–orbit coupling or phonons, as the bare bands' conductivity masses, averaged over each edge's carriers at 300 K", "program": "The DFT code and BoltzTraP2 26.3.1", "known_error": "We have no test on magnets or on f bands, whose masses depend strongly on the functional."}, "notes": ["The distance to the next band is the least at one k-point, among the states within 0.1 eV of the edge.", "The masses are averaged over magnetic domains.", "The moments are held in their order, which a real crystal may have lost at 300 K. Another order, even of nearly the same energy, can halve or double a heavy mass.", "In reality an actinide's 5f bands are much changed by spin–orbit coupling and by correlation, which are left out, so the figures for any edge that is made of them are only a rough guide.", "Coordinates of k are in the reciprocal axes of the conventional cell.", "The remaining notes are on the crystal's structure and ground state.", "Nearly all the compounds of Cm from which the hull is built are copies of like elements' compounds, so a missing competing phase is likelier than usual.", "The gap in r²SCAN is typically 20 to 30% too narrow, by our tests.", "With spin–orbit coupling a gap in r²SCAN is usually too narrow, so it needn't be nearer the real one than the gap without.", "r²SCAN can choose the wrong magnetic order, or give one to a crystal that really has none."], "values": {"electron_mass_mₑ": 0.31, "electron_density_of_states_mass_mₑ": 0.31, "effective_density_of_conduction_states_at_300_K_per_cm3": 4.3e+18, "conduction_bottom_at": "Γ", "distance_to_the_next_conduction_band_of_its_spin_eV": 1.45, "hole_mass_mₑ": 2.7, "hole_density_of_states_mass_mₑ": 4.6, "effective_density_of_valence_states_at_300_K_per_cm3": 2.5e+20, "valence_top_at": "near k = (0.59, 0.59, 0)", "distance_to_the_next_valence_band_of_its_spin_eV": 0.13}, "structure": {"origin_choice": 2, "cell": {"a": 10.583}, "sites": [["Cm", "16c", 0, 0, 0], ["Sn", "16d", 0.5, 0.5, 0.5], ["O", "8a", 0.125, 0.125, 0.125], ["O", "48f", 0.4169, 0.125, 0.125]], "relaxed_in": "r²SCAN", "starting_structure": "a guess, made by putting other elements into another crystal's structure, with its cell estimated from like compounds, by learned potentials and a fit to DFT's volumes"}, "ground_state": {"method": "r²SCAN", "program": "dft", "energy_above_hull_meV_per_atom": 0, "magnetic_order": "antiferromagnetic"}, "run_times": {"this_property": ["r²SCAN single point with band energies, 7 runs (22 atoms, 5×5×5 k-mesh, spin-polarised): from 32 s (bands at 1 k-point) to 2.7 min (bands at 320 k-points) on 16 vCPUs (Intel Xeon), summing to 11 min.", "BoltzTraP2, band interpolation and Boltzmann transport (22 atoms, 8 bands, 552 irreducible k-points): 15 s on 4 vCPUs (AMD EPYC).", "Together these used 3.1 vCPU-hours."]}}